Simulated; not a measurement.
{"subject": "Diffusion of C along the Σ3 (112)[1-10] symmetric tilt boundary of Mo (bcc)", "series": ["Solutes and the host's own atoms diffusing along the Σ3 (112)[1-10] symmetric tilt boundary of Mo (bcc), in which the moving element changes", "Diffusion of C along grain boundaries of Mo (bcc), in which the boundary changes", "Diffusion of C along the Σ3 (112)[1-10] symmetric tilt boundary of metals, in which the host changes"], "method": "Plane-wave PAW r²SCAN, at a cutoff of 450 eV, with no spin–orbit coupling, zero-point energy, tunnelling or entropy. The periodic cell has 120 sites and one defect, 8.9 Å from its images. Its size is fixed, as are the atoms at its second boundary, 12.9 Å away. The perfect crystal's cell has 128 sites, and meshes that are about as dense. A learned potential proposed the defect's forms and the hops between them, some of several atoms at once, within about 4.5 Å of the boundary. An optimiser of ours then relaxed on r²SCAN's forces the forms that might be lowest, and the forms and saddles of the lowest routes, aiming at 0.03 eV/Å, on 6 k-points and with a Gaussian smearing of 0.25 eV. Those runs had no spin. For some lesser hop it found only a path that stays under the route's top, and no saddle. Hops in which atoms pass from site to site in a ring round the cell were left out. Each relaxed hop was traced from end to end, in steps that move no atom by more than about 1 Å, so a short one may have no points but its ends and its top. No frequencies were calculated. Each energy is a single point on 30 k-points, with a search for lower electronic states, extrapolated from a smearing of 0.15 eV. There the program solves a few k-points and interpolates to the rest, and the search's trials take a coarser mesh. The other methods are such single points on r²SCAN's deciding structures, on 30 k-points, scaled to their own volume of Mo: PBEsol (390 eV, lengths × 0.9932) and RPBE (390 eV, lengths × 1.008). Lengths, charges and moments are r²SCAN's. A route is a chain of hops that carries C on without end, at least partly along the named direction, and its migration barrier is its highest point over that defect's lowest form. Each activation energy counts from the lowest state in its own cell, so where the boundary binds the mover it can have a higher one than the crystal and still carry more. An activation energy adds the cost of forming that defect from the lowest state of C in the same cell, with the host's atoms taken from or given to the perfect crystal. C was made to travel only as an interstitial.", "known_errors": "In random cases without a gap, a second search, twice as hard and on another potential, changed the easiest direction's value by 0.03 eV on average (2% of the mean value), and by over 0.1 eV in 4 of 32, and the other direction's by 0.02 eV on average (1% of the mean value), and by over 0.1 eV in 3 of 32. In tests, mostly of metals' grain boundaries, a new search in a cell of about twice the area changed the easiest direction's value by 0.15 eV on average (8% of the mean value), and by over 0.1 eV in 7 of 12, and the other direction's by 0.13 eV on average (6% of the mean value), and by over 0.1 eV in 3 of 11. One ordered boundary or interface at 0 K isn't a real one, which is more disordered and has many routes.", "lab_check": "This sort missed its lab check, of activation energies in metals. Differences between guests in one metal were off by 0.41 eV, or 148% of their measured size. Differences between metals' self-diffusion were off by 0.50 eV, or 54% of their measured size. Most guests' measurements are of the triple product, which includes segregation, and were compared with the route's top over the guest in the perfect crystal. The median of three of our higher-energy boundaries stood for a polycrystal. Each was taken in its easiest direction, though a real polycrystal needs the harder ones too.", "clean_boundary": {"method": "r²SCAN", "crystal": "bcc", "sigma": 3, "disorientation_deg": 60.0, "energy_J_m2": 0.627, "excess_volume_A": 0.07, "work_of_separation_J_m2": 5.64, "roomiest_hole_radius_A": 1.95, "roomiest_hole_radius_in_the_bulk_A": 1.76, "repeat_in_coincidence_cells": 1, "found_by": "A search of 3,682 trials on interatomic potentials, ranked by the learned PET-MAD, varied the grains' slide, the boundary's number of atoms and its repeat, at the crystal's composition. r²SCAN relaxed the lowest candidates, and this is the lowest of those that ended soundly, or the simplest that ties with it."}, "in_the_perfect_crystal": [{"defect": "C on a site", "searched": {"PET-MAD": {"starts": 5, "forms": 1}, "r²SCAN": {"forms": 1}}, "forms": [{"form": "A", "C": {"neighbours_A": {"Mo": [2.12, 2.12, 2.12, 2.12, 2.12]}, "next_atom_beyond_those_A": 3.42, "Voronoi_volume_A3": 13.0, "from_the_nearest_Mo_site_A": 1.31, "Bader_charge_e": -1.35}, "over_the_lowest_form_eV": {"r²SCAN": 0.0}}], "lowest_form_over_the_lowest_state_of_C_here_eV": {"r²SCAN": 1.39, "PBEsol": 1.29, "RPBE": 1.24}}, {"defect": "C as an interstitial", "searched": {"PET-MAD": {"starts": 18, "forms": 1, "paths": 9}, "r²SCAN": {"forms": 1, "paths": 1}}, "forms": [{"form": "A", "C": {"neighbours_A": {"Mo": [1.94, 1.94, 2.18, 2.18, 2.18, 2.18]}, "next_atom_beyond_those_A": 3.54, "Voronoi_volume_A3": 9.2, "Bader_charge_e": -1.55}, "over_the_lowest_form_eV": {"r²SCAN": 0.0}}], "lowest_form_over_the_lowest_state_of_C_here_eV": {"r²SCAN": 0.0, "PBEsol": 0.0, "RPBE": 0.0}, "main_hops": [{"hop": 1, "between_forms": ["A", "A"], "atoms_that_move_A": [["C", 1.58]], "C_at_the_top": {"neighbours_A": {"Mo": [1.98, 1.99, 1.99, 1.99]}, "next_atom_beyond_those_A": 2.82, "Voronoi_volume_A3": 10.2, "Bader_charge_e": -1.39}, "top_over_its_two_ends_eV": {"r²SCAN": [1.32, 1.32]}, "top_over_the_lowest_form_eV": {"r²SCAN": 1.32}}], "lowest_route_in_any_direction": {"hops_in_a_repeat": 2, "repeat_A": 3.15, "highest_hop": 1, "migration_barrier_eV": {"r²SCAN": 1.32, "PBEsol": 1.33, "RPBE": 1.24}}}], "at_the_boundary": [{"defect": "C on a site", "searched": {"PET-MAD": {"starts": 20, "forms": 6}, "r²SCAN": {"forms": 2}}, "forms": [{"form": "A", "C": {"height_A": 0.2, "neighbours_A": {"Mo": [2.03, 2.03, 2.11, 2.11, 2.24]}, "next_atom_beyond_those_A": 3.39, "Voronoi_volume_A3": 13.0, "from_the_nearest_Mo_site_A": 1.6, "Bader_charge_e": -1.36}, "over_the_lowest_form_eV": {"r²SCAN": 0.0}}, {"form": "B", "C": {"height_A": 1.83, "neighbours_A": {"Mo": [2.08, 2.11, 2.14, 2.14, 2.15]}, "next_atom_beyond_those_A": 3.28, "Voronoi_volume_A3": 12.8, "from_the_nearest_Mo_site_A": 1.26, "Bader_charge_e": -1.37}, "over_the_lowest_form_eV": {"r²SCAN": 0.08}}], "lowest_form_over_the_lowest_state_of_C_here_eV": {"r²SCAN": 2.17, "PBEsol": 2.2, "RPBE": 2.0}}, {"defect": "C as an interstitial", "searched": {"PET-MAD": {"starts": 62, "forms": 8, "paths": 142}, "r²SCAN": {"forms": 4, "paths": 3, "further_tops_looked_at": 3}}, "forms": [{"form": "A", "C": {"height_A": 0.0, "neighbours_A": {"Mo": [2.04, 2.04, 2.06, 2.06, 2.19, 2.19]}, "next_atom_beyond_those_A": 3.32, "Voronoi_volume_A3": 9.3, "Bader_charge_e": -1.56}, "over_the_lowest_form_eV": {"r²SCAN": 0.0}}, {"form": "B", "C": {"height_A": 1.28, "neighbours_A": {"Mo": [1.97, 1.98, 2.15, 2.17, 2.17, 2.17]}, "next_atom_beyond_those_A": 3.47, "Voronoi_volume_A3": 9.3, "Bader_charge_e": -1.56}, "over_the_lowest_form_eV": {"r²SCAN": 0.49}}, {"form": "C", "C": {"height_A": 1.9, "neighbours_A": {"Mo": [1.96, 1.98, 2.14, 2.18, 2.2, 2.2]}, "next_atom_beyond_those_A": 3.45, "Voronoi_volume_A3": 9.4, "Bader_charge_e": -1.56}, "over_the_lowest_form_eV": {"r²SCAN": 0.75}}, {"form": "D", "C": {"height_A": 0.62, "neighbours_A": {"Mo": [1.96, 1.96, 2.16, 2.21, 2.23, 2.29]}, "next_atom_beyond_those_A": 3.07, "Voronoi_volume_A3": 9.7, "Bader_charge_e": -1.53}, "over_the_lowest_form_eV": {"r²SCAN": 0.91}}], "lowest_form_over_the_lowest_state_of_C_here_eV": {"r²SCAN": 0.0, "PBEsol": 0.0, "RPBE": 0.0}, "main_hops": [{"hop": 1, "between_forms": ["B", "C"], "atoms_that_move_A": [["C", 1.59]], "C_at_the_top": {"height_A": 1.5, "neighbours_A": {"Mo": [2.02, 2.02, 2.04, 2.08]}, "next_atom_beyond_those_A": 2.47, "Voronoi_volume_A3": 10.0, "Bader_charge_e": -1.44}, "top_over_its_two_ends_eV": {"r²SCAN": [1.28, 1.02]}, "top_over_the_lowest_form_eV": {"r²SCAN": 1.77}}, {"hop": 2, "between_forms": ["B", "D"], "atoms_that_move_A": [["C", 1.53]], "C_at_the_top": {"height_A": 0.97, "neighbours_A": {"Mo": [1.98, 1.99, 2.0, 2.02]}, "next_atom_beyond_those_A": 2.79, "Voronoi_volume_A3": 10.4, "Bader_charge_e": -1.38}, "top_over_its_two_ends_eV": {"r²SCAN": [1.51, 1.09]}, "top_over_the_lowest_form_eV": {"r²SCAN": 2.0}}, {"hop": 3, "between_forms": ["C", "D"], "atoms_that_move_A": [["C", 1.68]], "C_at_the_top": {"height_A": 1.29, "neighbours_A": {"Mo": [1.98, 1.98, 1.98, 2.02]}, "next_atom_beyond_those_A": 2.74, "Voronoi_volume_A3": 10.5, "Bader_charge_e": -1.36}, "top_over_its_two_ends_eV": {"r²SCAN": [1.46, 1.3]}, "top_over_the_lowest_form_eV": {"r²SCAN": 2.21}}], "lowest_route_along_[1-10]": {"hops_in_a_repeat": 4, "repeat_A": {"[1-10]": 4.46, "[11-1]": 0.0}, "highest_hop": 2, "migration_barrier_eV": {"r²SCAN": 2.0, "PBEsol": 2.03, "RPBE": 1.88}}, "lowest_route_along_[11-1]": {"hops_in_a_repeat": 3, "repeat_A": {"[1-10]": 0.0, "[11-1]": 2.73}, "highest_hop": 3, "migration_barrier_eV": {"r²SCAN": 2.21, "PBEsol": 2.26, "RPBE": 2.09}}}], "result": {"in the perfect crystal": {"carried_in_r²SCAN_by": "C as an interstitial", "activation_energy_eV": {"r²SCAN": 1.32, "PBEsol": 1.33, "RPBE": 1.24}}, "along [1-10]": {"carried_in_r²SCAN_by": "C as an interstitial", "activation_energy_eV": {"r²SCAN": 2.0, "PBEsol": 2.03, "RPBE": 1.88}}, "along [11-1]": {"carried_in_r²SCAN_by": "C as an interstitial", "activation_energy_eV": {"r²SCAN": 2.21, "PBEsol": 2.26, "RPBE": 2.09}}, "segregation_energy_eV_negative_if_bound": {"r²SCAN": -1.34, "PBEsol": -1.33, "RPBE": -1.23}, "easiest_top_over_the_lowest_state_in_the_perfect_crystal_eV": {"r²SCAN": 0.66, "PBEsol": 0.71, "RPBE": 0.65}, "easiest_direction_less_the_perfect_crystal_eV": {"r²SCAN": 0.68, "PBEsol": 0.7, "RPBE": 0.64}, "agreement": "The methods agree on the sign. In r²SCAN, PBEsol and RPBE the activation energy is higher along the boundary. They span 0.06 eV, or 9% of the largest.", "with_the_segregation_energy_counted": {"about": "That difference plus the segregation energy is the change in the activation energy of the flux of C, while it's dilute and in equilibrium with the perfect crystal. A strongly bound one soon fills its sites, and then gains less.", "easiest_direction_less_the_perfect_crystal_eV": {"r²SCAN": -0.66, "PBEsol": -0.63, "RPBE": -0.6}, "agreement": "The methods agree on the sign. In r²SCAN, PBEsol and RPBE that flux has a lower activation energy along the boundary. They span 0.06 eV, or 9% of the largest."}, "log10_rates": {"about": "The common logarithm of (kT/h) exp(−E/kT), per second, with that activation energy as E. The prefactor is assumed, and entropies and correlation are left out, so it may be off by a few powers of ten.", "at_100_C": {"easiest direction": {"r²SCAN": -14.1, "PBEsol": -14.5, "RPBE": -12.5, "spread": 2.0}, "perfect crystal": {"r²SCAN": -4.9, "PBEsol": -5.1, "RPBE": -3.9, "spread": 1.2}}, "at_400_C": {"easiest direction": {"r²SCAN": -1.8, "PBEsol": -2.1, "RPBE": -0.9, "spread": 1.2}, "perfect crystal": {"r²SCAN": 3.3, "PBEsol": 3.2, "RPBE": 3.9, "spread": 0.7}}}}, "structures": {"of": "C as an interstitial, at the boundary, relaxed in r²SCAN", "cell_A": [[8.9117, 0.0, 0.0], [4.4559, 8.186, 0.0], [0.0, 0.0, 25.8702]], "boundary_at_z_A": 12.94, "symbols": "Mo Mo Mo Mo Mo Mo Mo Mo Mo Mo Mo Mo Mo Mo Mo Mo Mo Mo Mo Mo Mo Mo Mo Mo Mo Mo Mo Mo Mo Mo Mo Mo Mo Mo Mo Mo Mo Mo Mo Mo Mo Mo Mo Mo Mo Mo Mo Mo Mo Mo Mo Mo Mo Mo Mo Mo Mo Mo Mo Mo Mo Mo Mo Mo Mo Mo Mo Mo Mo Mo Mo Mo Mo Mo Mo Mo Mo Mo Mo Mo Mo Mo Mo Mo Mo Mo Mo Mo Mo Mo Mo Mo Mo Mo Mo Mo Mo Mo Mo Mo Mo Mo Mo Mo Mo Mo Mo Mo Mo Mo Mo Mo Mo Mo Mo Mo Mo Mo Mo Mo C", "lowest_form_A": [[2.23, 0.47, 0.0], [0.0, 2.27, 1.36], [0.0, 2.27, 24.51], [6.68, 0.47, 0.0], [4.46, 2.27, 1.36], [4.46, 2.27, 24.51], [6.68, 3.2, 0.0], [4.46, 5.0, 1.36], [4.46, 5.0, 24.51], [6.68, 5.92, 0.0], [4.46, 7.73, 1.36], [4.46, 7.73, 24.51], [11.14, 3.2, 0.0], [8.91, 5.0, 1.36], [8.91, 5.0, 24.51], [11.14, 5.92, 0.0], [8.91, 7.73, 1.36], [8.91, 7.73, 24.51], [2.23, 1.37, 2.6], [-0.0, 0.45, 3.89], [2.22, 2.27, 5.17], [-0.0, 1.36, 6.46], [2.22, 0.46, 7.74], [-0.0, 2.27, 9.02], [2.21, 1.36, 10.3], [-0.01, 0.44, 11.59], [2.23, 2.24, 12.94], [-0.01, 0.43, 14.28], [2.21, 1.36, 15.57], [-0.0, 2.27, 16.85], [2.22, 0.45, 18.13], [-0.0, 1.36, 19.42], [2.22, 2.27, 20.71], [-0.0, 0.44, 21.98], [2.23, 1.37, 23.27], [6.68, 1.37, 2.6], [4.45, 0.45, 3.89], [6.68, 2.27, 5.17], [4.45, 1.36, 6.45], [6.68, 0.46, 7.74], [4.45, 2.29, 8.99], [6.69, 1.36, 10.3], [4.45, 0.59, 11.46], [6.67, 2.24, 12.94], [4.45, 0.59, 14.42], [6.69, 1.36, 15.57], [4.45, 2.29, 16.88], [6.68, 0.45, 18.13], [4.45, 1.36, 19.42], [6.68, 2.27, 20.71], [4.45, 0.44, 21.98], [6.68, 1.37, 23.27], [6.68, 4.1, 2.61], [4.45, 3.17, 3.89], [6.68, 5.0, 5.17], [4.45, 4.1, 6.45], [6.68, 3.18, 7.74], [4.45, 5.01, 9.02], [6.68, 4.08, 10.32], [4.45, 3.23, 11.56], [6.66, 4.92, 12.94], [4.45, 3.22, 14.31], [6.68, 4.07, 15.56], [4.45, 5.01, 16.85], [6.68, 3.18, 18.13], [4.45, 4.09, 19.42], [6.68, 5.0, 20.71], [4.45, 3.17, 21.98], [6.68, 4.1, 23.27], [6.68, 6.83, 2.61], [4.45, 5.9, 3.89], [6.68, 7.72, 5.17], [4.45, 6.82, 6.46], [6.68, 5.91, 7.74], [4.45, 7.73, 9.03], [6.67, 6.81, 10.3], [4.45, 5.92, 11.58], [6.73, 7.63, 12.94], [4.45, 5.91, 14.29], [6.67, 6.81, 15.57], [4.45, 7.73, 16.84], [6.68, 5.9, 18.13], [4.45, 6.82, 19.41], [6.68, 7.72, 20.7], [4.45, 5.9, 21.98], [6.68, 6.83, 23.26], [11.14, 4.1, 2.6], [8.91, 3.17, 3.89], [11.14, 5.0, 5.17], [8.91, 4.09, 6.45], [11.14, 3.18, 7.74], [8.91, 4.99, 8.99], [11.13, 4.08, 10.32], [8.9, 3.16, 11.58], [11.15, 4.92, 12.94], [8.9, 3.15, 14.3], [11.13, 4.07, 15.56], [8.91, 4.98, 16.88], [11.14, 3.18, 18.13], [8.91, 4.09, 19.42], [11.14, 5.0, 20.7], [8.91, 3.17, 21.98], [11.14, 4.1, 23.27], [11.14, 6.83, 2.61], [8.91, 5.9, 3.89], [11.14, 7.72, 5.17], [8.91, 6.82, 6.45], [11.14, 5.91, 7.74], [8.91, 7.72, 9.02], [11.14, 6.81, 10.3], [8.9, 5.87, 11.52], [11.08, 7.64, 12.94], [8.9, 5.86, 14.35], [11.14, 6.81, 15.57], [8.91, 7.72, 16.86], [11.14, 5.9, 18.13], [8.91, 6.82, 19.43], [11.14, 7.72, 20.7], [8.91, 5.9, 21.98], [11.14, 6.83, 23.26], [8.9, 7.37, 12.94]], "top_of_the_easiest_route_A": [[2.23, 0.47, 0.0], [0.0, 2.27, 1.36], [0.0, 2.27, 24.51], [6.68, 0.47, 0.0], [4.46, 2.27, 1.36], [4.46, 2.27, 24.51], [6.68, 3.2, 0.0], [4.46, 5.0, 1.36], [4.46, 5.0, 24.51], [6.68, 5.92, 0.0], [4.46, 7.73, 1.36], [4.46, 7.73, 24.51], [11.14, 3.2, 0.0], [8.91, 5.0, 1.36], [8.91, 5.0, 24.51], [11.14, 5.92, 0.0], [8.91, 7.73, 1.36], [8.91, 7.73, 24.51], [2.23, 1.37, 2.6], [0.01, 0.45, 3.89], [2.24, 2.27, 5.16], [0.01, 1.36, 6.45], [2.24, 0.45, 7.72], [0.02, 2.28, 9.02], [2.24, 1.33, 10.27], [-0.01, 0.45, 11.55], [2.25, 2.08, 12.73], [-0.02, 0.41, 14.28], [2.2, 1.36, 15.53], [-0.04, 2.26, 16.89], [2.21, 0.45, 18.11], [-0.02, 1.35, 19.43], [2.21, 2.26, 20.71], [-0.01, 0.44, 21.98], [2.22, 1.37, 23.27], [6.69, 1.37, 2.6], [4.46, 0.44, 3.89], [6.69, 2.27, 5.16], [4.47, 1.36, 6.45], [6.7, 0.46, 7.73], [4.48, 2.27, 9.01], [6.71, 1.36, 10.3], [4.49, 0.43, 11.53], [6.62, 2.26, 12.92], [4.42, 0.43, 14.27], [6.6, 1.33, 15.57], [4.4, 2.28, 16.84], [6.65, 0.45, 18.13], [4.43, 1.36, 19.42], [6.66, 2.27, 20.71], [4.44, 0.44, 21.98], [6.68, 1.37, 23.27], [6.69, 4.1, 2.6], [4.46, 3.17, 3.89], [6.69, 5.0, 5.16], [4.47, 4.09, 6.45], [6.7, 3.18, 7.74], [4.48, 5.0, 9.01], [6.72, 4.08, 10.31], [4.46, 3.17, 11.54], [6.7, 4.94, 12.95], [4.42, 3.19, 14.29], [6.61, 4.08, 15.58], [4.46, 5.03, 16.88], [6.65, 3.17, 18.14], [4.43, 4.09, 19.42], [6.66, 5.0, 20.71], [4.44, 3.17, 21.98], [6.68, 4.1, 23.27], [6.69, 6.83, 2.6], [4.46, 5.9, 3.89], [6.69, 7.72, 5.16], [4.47, 6.82, 6.45], [6.7, 5.91, 7.74], [4.47, 7.73, 9.01], [6.71, 6.8, 10.3], [4.51, 5.93, 11.56], [6.7, 7.61, 12.93], [4.45, 5.91, 14.32], [6.68, 6.8, 15.54], [4.43, 7.74, 16.85], [6.66, 5.92, 18.13], [4.44, 6.82, 19.42], [6.67, 7.72, 20.71], [4.44, 5.9, 21.98], [6.68, 6.83, 23.27], [11.14, 4.1, 2.6], [8.92, 3.17, 3.89], [11.15, 5.0, 5.16], [8.92, 4.09, 6.45], [11.16, 3.18, 7.73], [8.94, 5.0, 9.02], [11.16, 4.08, 10.28], [8.92, 3.2, 11.58], [11.31, 5.07, 12.8], [8.72, 3.02, 14.41], [11.13, 4.19, 15.73], [8.86, 5.0, 16.86], [11.12, 3.17, 18.18], [8.89, 4.09, 19.42], [11.12, 5.0, 20.71], [8.9, 3.17, 21.99], [11.14, 4.1, 23.27], [11.14, 6.83, 2.6], [8.92, 5.9, 3.89], [11.15, 7.73, 5.16], [8.93, 6.82, 6.45], [11.16, 5.91, 7.73], [8.94, 7.73, 9.0], [11.16, 6.82, 10.27], [8.95, 5.94, 11.55], [11.14, 7.76, 12.92], [8.92, 5.85, 14.28], [11.12, 6.84, 15.55], [8.87, 7.73, 16.83], [11.11, 5.93, 18.15], [8.88, 6.82, 19.42], [11.12, 7.72, 20.71], [8.9, 5.9, 21.98], [11.13, 6.83, 23.27], [10.54, 3.61, 13.9]]}, "run_times": ["search for forms and paths on the learned potential PET-MAD, 11 runs (120 to 129 atoms): 1 to 359 s each on 8 vCPUs (AMD EPYC, AMD EPYC 9755, Intel Xeon).", "search for forms and paths on the learned potential PET-MAD, 2 runs (120 to 121 atoms): 20 to 1,197 s each on 16 vCPUs (AMD EPYC, AMD EPYC 9755).", "r²SCAN relaxations of forms, paths and saddles in the DFT code, 13 runs (120 to 129 atoms): 424 to 5,216 s each on 8 vCPUs (AMD EPYC, Intel Xeon).", "force constants on the learned potential PET-MAD, from which DFT's optimiser starts (120 atoms): 38 s on 8 vCPUs (AMD EPYC 9755).", "r²SCAN relaxations of forms, paths and saddles in the DFT code (120 atoms): 13 s on one H100.", "r²SCAN single point, with a search for lower electronic states, in the DFT code, 12 runs (120 to 129 atoms): 32 to 57 s each on one H100.", "PBEsol stresses of the perfect crystal, for its lattice, in the DFT code (1 atoms): 5 s on 16 vCPUs (AMD EPYC).", "PBEsol single point, with a search for lower electronic states, in the DFT code, 8 runs (120 to 129 atoms): 21 to 30 s each on one H100.", "RPBE stresses of the perfect crystal, for its lattice, in the DFT code (1 atoms): 4 s on 16 vCPUs (AMD EPYC).", "RPBE single point, with a search for lower electronic states, in the DFT code, 8 runs (120 to 129 atoms): 18 to 27 s each on one H100.", "r²SCAN single point, with a search for lower electronic states, in the DFT code (120 atoms): 39 s on one H200.", "PBEsol single point, with a search for lower electronic states, in the DFT code (120 atoms): 415 s on 16 vCPUs (Intel Xeon 6975P-C).", "RPBE single point, with a search for lower electronic states, in the DFT code (120 atoms): 495 s on 16 vCPUs (Intel Xeon 6975P-C).", "r²SCAN single point, with a search for lower electronic states, in the DFT code (128 atoms): 265 s on 16 vCPUs (AMD EPYC).", "PBEsol single point, with a search for lower electronic states, in the DFT code (128 atoms): 24 s on one H200.", "RPBE single point, with a search for lower electronic states, in the DFT code (128 atoms): 18 s on one H200."]}